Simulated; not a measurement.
{"capacitor": "A film of polar (Pca2₁) Hf₀.₅Zr₀.₅O₂ (001), 8 cation planes thick, at the polar bulk's lattice, between W(110) electrodes, polarised upwards, with one added O atom in the top electrode", "model": "It's a periodic stack at 0 K, which starts as one domain with abrupt, coherent interfaces, though the search may move their outermost anions. One slab of the electrode joins the film's top to the next image's bottom, which shorts the capacitor. The cell's area is 79.2 Å², each plane has 6 of the film's cations, and the electrodes are strained onto it. The alloy is one ordered arrangement, with the same composition in every layer, so its gap can differ from a random alloy's. Unless a change is named, the film starts stoichiometric, with each face ending in half of a plane of O, one for each outermost cation. Polarisation is counted from the cubic fluorite's, with every O kept between its two planes of cations.", "method": "Plane-wave PAW DFT in VASP 6.6.1 at 520 eV, with 2 irreducible k-points, Gaussian smearing of 0.15 eV and no spin. For each face the learned potential PET-MAD proposed structures, from a basin-hopping search of the registry and the outermost atoms' places, at one orientation of the electrode. Where it found several low ones, they were ranked by three DFT steps each, in a film of 6 cation planes whose middle was held as in the bulk. The whole stack's atoms and its third cell vector were then relaxed in r²SCAN+rVV10, with PET-MAD proposing the steps. Every other method is a single point on that structure. In that relaxed stack PET-MAD tried 24 places for the atom. After three DFT steps its best starts had 0.05 eV and 0.00 eV over the one that was relaxed in r²SCAN+rVV10, as a neutral cell. The defect repeats every 79 Å² (1.3×10¹⁴ cm⁻²), with its nearest image 5.2 Å away. A defect can trade electrons with the electrodes, and a charged one is then a sheet of charge, which can cost more than a dilute one would. The O comes from O₂ at 0 K, with no zero-point energy or correction of the molecule's binding. Where atoms took each other's sites, the defect is given where it ended. The bands' shifts are those of the electrostatic potential at the cations. A barrier is the distance from the Fermi level to the film's band edge, extrapolated to its outermost cations along the straight line of the electrostatic potential at its middle's atoms, whose slope is the field. In a polar (001) fluorite that line is fitted with a tail from each face, which falls to 31% a plane, so its field is the one that the middle would have without the faces' distortions. r²SCAN+rVV10's edges are those of a crystal that repeats the film's middle, on a Γ-centred mesh and without spin–orbit coupling. A layer's offset is null where it lacks a fifth or more of the bulk's anions.", "known_errors": "These energies have no measured values to be checked against. Faces of nearly the same energy can have very different barriers, and the search can miss a lower one. Between HfO₂, Hf₀.₅Zr₀.₅O₂ and ZrO₂ on one electrode, beyond the usual shift between those films, 30% of the barriers differed by over 0.25 eV (14% of their mean), and the worst by 2.5 eV, which can reverse the change on switching. So such a difference may come from the face that was found, and not from the film or electrode.", "numerical_checks": "The relaxation took 6 DFT points, and left a largest force of 0.029 eV/Å. A single point with spin ended with no moment over 0.05 µB.", "the_film's_bulk": {"lattice": "stress-free", "atoms_in_its_cell": 12, "that_cell's_r²SCAN+rVV10_edges_A": [5.245, 5.035, 5.057], "angles_deg": [90.0, 90.0, 90.0], "gaps_eV": {"r²SCAN+rVV10": 4.59, "PBEsol": 4.03, "LDA": 3.97, "RPBE": 4.14, "TASK": 5.33, "HSE06": 5.75}, "the_polar_phase's_r²SCAN+rVV10_polarisation_across_the_film_uC_per_cm2": 54.7, "its_PBEsol_optical_permittivity": 5.22}, "the_electrodes": {"crystal": "bcc W", "face": "W(110)", "r²SCAN+rVV10_bulk_a_b_c_A": [3.153, 3.153, 3.153], "principal_strains_to_fit_the_film_percent": [2.1, 0.3], "atomic_planes": 5, "atoms_in_its_first_plane": {"W": 11}}, "energy_to_make_it_eV": {"r²SCAN+rVV10": -1.46, "PBEsol": -1.44, "LDA": -2.05, "RPBE": -0.57, "the_methods_agree_in_sign": "yes", "PBEsol_on_a_finer_k-mesh": -1.4}, "without_the_defect": {"outcome": "It stays polar, with 107% of the bulk's polarisation across its middle.", "r²SCAN+rVV10_barriers_at_the_bottom_and_top_eV": {"for_electrons": [1.56, 2.04], "for_holes": [3.06, 2.58]}, "r²SCAN+rVV10_upward_field_MV_per_cm": 2.7}, "r²SCAN+rVV10_surroundings": {"the_moved_or_added_atom": {"height_above_the_bottom_cation_plane_A": 21.31, "its_nearest_atoms_A": "W 1.97; W 2.02; W 2.08; W 2.10; W 2.55; W 2.74", "Bader_charge_e": -1.18, "depth_past_the_electrode's_first_plane_of_metal_A": 1.18}, "electrons_that_the_electrode's_own_atoms_gain_at_the_bottom_and_top_by_Bader": [-0.05, -1.13], "cation_planes_from_the_bottom": {"height_A": [0.0, 2.5, 5.03, 7.56, 10.08, 12.6, 15.11, 17.59], "cations'_offset_above_their_layer's_anions_A": [null, 0.29, 0.31, 0.31, 0.31, 0.32, 0.32, null], "that_offset_in_the_bulk_A": [0.29, 0.29, 0.29, 0.29, 0.29, 0.29, 0.29, 0.29], "states_at_the_Fermi_level_per_eV_and_cation": [0.1, 0.0054, 0.00028, 2e-05, 3.8e-05, 0.00047, 0.006, 0.18], "cations'_mean_Bader_charge_e": [2.45, 2.67, 2.67, 2.67, 2.67, 2.67, 2.66, 2.28], "that_offset_without_the_defect_A": [null, 0.29, 0.31, 0.31, 0.31, 0.32, 0.32, null], "the_defect's_shift_of_the_bands_against_the_Fermi_level_eV": [0.0, 0.0, 0.0, 0.0, 0.0, -0.01, -0.02, -0.05]}}, "r²SCAN+rVV10_structure": {"formula": "O97Hf24Zr24W55", "cell_A": [[5.245, 0.0, 0.0], [0.005, 15.105, 0.0], [-0.262, 3.584, 31.798]], "only_these_atoms_are_printed": "those within 4.5 Å of the defect", "atoms_x_y_z_A": "Hf 0.20 12.72 17.56; O 4.78 10.76 17.76; O 2.16 12.08 17.84; W 4.93 10.51 19.70; W 2.33 12.42 19.89; W 4.50 13.65 20.19; W 1.66 15.01 20.21; W 2.71 9.45 20.30; W 0.34 8.10 20.35; O 0.16 11.55 21.31; W 3.60 11.54 22.35; W 0.35 0.59 22.40; W 3.21 14.32 22.40; W 1.27 10.15 22.41; W 4.12 8.74 22.43; W 0.89 13.03 22.46; W 4.65 13.61 24.60; W 2.25 12.23 24.60; W 5.09 10.86 24.61"}, "run_times": ["r²SCAN+rVV10 relaxation of the film's bulk crystal in VASP (12 atoms): 974 s on 32 vCPUs (AMD EPYC).", "r²SCAN+rVV10, PBEsol, LDA, RPBE, TASK band edges of the film's bulk crystal in VASP (12 atoms): 110 s on 32 vCPUs (AMD EPYC).", "HSE06 band edges of the film's bulk crystal in VASP (12 atoms): 2,856 s on 32 vCPUs (AMD EPYC).", "r²SCAN+rVV10 Berry phases and PBEsol optical permittivity of the film's bulk crystal in VASP (12 atoms): 1,084 s on 32 vCPUs (AMD EPYC).", "r²SCAN+rVV10 relaxation of an electrode's bulk crystal in VASP (2 atoms): 181 s on 16 vCPUs (AMD EPYC).", "r²SCAN+rVV10 relaxation and single points of a molecule in VASP (2 atoms): 313 s on 16 vCPUs (AMD EPYC).", "search for an interface's structure with the learned potential PET-MAD, 2 runs (127 atoms): 578 to 656 s each on 32 vCPUs (Intel Xeon).", "first relaxation of a capacitor with the learned potential PET-MAD, 8 runs (163 to 199 atoms): 20 to 67 s each on 8 vCPUs (AMD EPYC).", "r²SCAN+rVV10 relaxation of a capacitor in VASP, with steps from PET-MAD, 11 runs (163 to 200 atoms): 1,349 to 3,618 s each on 32 vCPUs (AMD EPYC, Intel Xeon).", "search for a defect's site with the learned potential PET-MAD (199 atoms): 108 s on 32 vCPUs (Intel Xeon).", "r²SCAN+rVV10 single point of a capacitor in VASP, with Bader charges by critic2, 2 runs (199 to 200 atoms): 1,261 to 2,313 s each on 32 vCPUs (AMD EPYC, Intel Xeon).", "PBEsol, LDA, RPBE single points of a capacitor in VASP, 2 runs (199 to 200 atoms): 1,621 to 1,629 s each on 32 vCPUs (AMD EPYC).", "PBEsol single point of a capacitor in VASP, 2 runs (199 to 200 atoms): 1,299 to 2,415 s each on 32 vCPUs (AMD EPYC).", "r²SCAN+rVV10 single point of a capacitor with spin in VASP, 2 runs (199 to 200 atoms): 2,469 to 4,386 s each on 32 vCPUs (AMD EPYC, Intel Xeon).", "tighter r²SCAN+rVV10 single point of a capacitor with spin in VASP (199 atoms): 4,264 s on 32 vCPUs (AMD EPYC).", "TASK single point of a capacitor in VASP (199 atoms): 2,053 s on 32 vCPUs (AMD EPYC).", "r²SCAN+rVV10 band edges and Berry phase of a crystal that repeats the film's middle in VASP (12 atoms): 81 s on 32 vCPUs (AMD EPYC)."]}